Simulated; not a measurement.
{"material": "P6₃/mmc K₃As(0001) on Cm B₄C(010)", "family": "junctions of semiconductors and insulators", "design": {"substrate": "B4C", "film": "K3As", "fit": 1}, "method": "One abrupt interface between two stoichiometric slabs in vacuum, at 0 K, with the film strained to the substrate. Indices are on the axes of each space group's standard setting. Each crystal was relaxed beforehand in r²SCAN+rVV10 in VASP. The learned potential PET-MAD ranked its faces and endings, and with D3 chose the arrangement, and but for magnetic metals and some other magnets set the film's thinning and inner displacements and each slab's far face, which DFT holds as they are. r²SCAN+rVV10 in our DFT code (PAW, 480 eV, dipole correction) relaxed up to 6 Å on each side of the interface, and the same atoms of each slab alone, for up to three pairs of endings. The values are those of the pair with the highest work of separation less the cost of its two cuts, which is the potential's less what the bare slabs gain in DFT. Band edges are those of the unstrained bulk crystals in HSE06, plus any spin–orbit shift from r²SCAN in VASP, lined up by the atoms' potentials in each slab's middle, and followed to the interface along any field there.", "check_against_measurements": {"summary": "The valence offsets were compared with published measurements on 103 pairs, whatever face was measured, and the conduction offsets on 40, many of them derived from measured gaps. They were 0.91 and 0.93 eV off (root mean square). Half of the valence offsets were within 0.38 eV, but 19 missed by over 1 eV, and the worst by 3.9 eV. Sorted afterwards, those with a face that is said to be made neutral by a partly filled plane, or with a warning of a field, did no better than predicting no change, and those with a gap of over 6 eV were about 1.2 eV off. The work and the dipole are unchecked. About a fifth of the library was added after this comparison: most of its magnets, ordered alloys and semimetals, every crystal of over 24 atoms, and those with Pr, Nd or a noble gas.", "properties": {"valence offset": {"bar": "missed, with a mean error in a change of 0.92 eV, against a bar of 0.35 and 1.76 for predicting no change", "least_change_taken_as_resolved": "0.95 eV"}, "conduction offset": {"bar": "missed, with a mean error in a change of 0.70 eV, against a bar of 0.35 and 1.42 for predicting no change", "least_change_taken_as_resolved": "0.95 eV"}}}, "warnings": ["B₄C is a small ordered cell, which stands for a crystal whose mixed atoms are usually disordered. Its gap and band edges may differ from a random one's by a few tenths of an eV.", "Real boron carbide's gap is much narrower than any ordered cell's.", "Nothing tests how far the two crystals would react in time, or whether this interface could be grown. Other faces, endings or oxygen contents can give very different values."], "caution": "Some of these results are doubtful; see the notes after them.", "substrate": {"formula": "B4C", "space_group": "Cm", "lattice_lengths_A": [8.747, 5.592, 5.041], "face": "(010)", "cells_in_the_ending": 1, "outer_planes_before_relaxing": "B, B₂ at 0.5 Å, B at 1.0 Å, B₄C₃ at 1.9 Å (the cut goes through a plane of B₂, and leaves it partly filled, with B)", "on_the_relaxed_bare_face": "each element's outermost atom lies at a depth of 0.0 Å for B and 1.5 Å for C", "hse06_gap_eV": 3.78, "r2scan_rvv10_gap_without_spin_orbit_coupling_eV": 3.19, "spin_orbit_coupling_included": false, "bare_ionisation_energy_eV": 6.12, "bare_electron_affinity_eV": 2.33}, "film": {"formula": "K3As", "space_group": "P6_3/mmc", "lattice_lengths_A": [5.755, 5.755, 10.17], "face": "(0001)", "cells_in_the_ending": 1, "outer_planes_before_relaxing": "K, KAs at 1.7 Å", "on_the_relaxed_bare_face": "each element's outermost atom lies at a depth of 0.0 Å for K and 1.9 Å for As", "note": "The lattice lengths are the unstrained crystal's, and the bare levels the strained film's.", "hse06_gap_eV": 0.73, "r2scan_rvv10_gap_without_spin_orbit_coupling_eV": 0.5, "spin_orbit_coupling_included": true, "bare_ionisation_energy_eV": 2.45, "bare_electron_affinity_eV": 1.72}, "fit": "4 cells of K₃As(0001) on 3 of B₄C(010), with [1-100] along [102], in 115.9 Å² and 350 atoms; the film is strained by +4.8% and −3.6% in the plane and −0.2% along its normal", "values": {"valence_offset_eV": 0.35, "conduction_offset_eV": -2.7, "work_of_separation_J_per_m2": 0.91, "shortest_distance_across_A": 2.1, "interface_dipole_eV": -3.32, "alignment": "straddling (type I), with the lower conduction edge in K₃As and the higher valence edge in K₃As"}, "standard_errors": {}, "definitions": {"valence_offset_eV": "The film's valence edge less the substrate's.", "conduction_offset_eV": "The film's conduction edge less the substrate's.", "work_of_separation_J_per_m2": "The energy to part the interface into two relaxed slabs, with the film still strained.", "shortest_distance_across_A": "The shortest distance between an atom of the substrate and one of the film.", "interface_dipole_eV": "How far joining raises the film's levels against the substrate's, from where a common vacuum level puts them."}, "search": ["the learned potential PET-MAD, with D3's dispersion, relaxed 32 placings of 2 pairs of endings, and has a work of separation of 1.22 J/m² for this one", "B₄C ends, before relaxing and in one cell of its face, in B, B₂ at 0.5 Å, B at 1.0 Å, B₄C₃ at 1.9 Å (the cut goes through a plane of B₂, and leaves it partly filled, with B)", "K₃As ends, before relaxing and in one cell of its face, in K, KAs at 1.7 Å"], "other_endings": [], "bonding": "shortest distance across 2.10 Å (As–B, the film's atom first); contacts within 1.17 times their covalent radii and 0.7 Å of both atoms' shortest: As–B 2.6 per nm² at 2.10–2.20 Å, K–B 25.0 per nm² at 2.67–3.30 Å, K–C 5.2 per nm² at 2.95–3.24 Å", "structure": {"cell_A": [[5.872, 7.666, 0.0], [-9.252, 7.666, 0.0], [0.0, 0.0, 56.0]], "symbols": "B B B B B B B B C C C B B B B B B B B B B B B C C C B B B B B B B B B B B B C C C B B B B B B B B B B B B C C C B B B B B B B B B B B B C C C B B B B B B B B B B B B C C C B B B B B B B B B B B B C C C B B B B B B B B B B B B C C C B B B B B B B B B B B B C C C B B B B B B B B B B B B C C C B B B B B B B B B B B B C C C B B B B B B B B B B B B C C C B B B B B B B B B B B B C C C B B B B B B B B B B B B C C C B B B B B B B B B B B B C C C B B B B B B B B B B B B C C C B B B B B B B B B B B B C C C B B B B B B B B B B B B C C C B B B B K K As K K K As K K K As K K K As K K K As K K K As K K K As K K K As K K K As K K K As K K K As K K K As K K K As K K K As K K K As K K K As K K K As K K K As K K K As K K K As K", "substrate_atoms": 270, "positions_from_the_learned_potential_A": [[-2.28, 7.82, 7.18], [-2.57, 9.33, 7.43], [1.3, 8.18, 7.81], [-7.14, 6.34, 7.93], [-1.31, 11.56, 8.73], [-4.65, 5.21, 8.84], [-5.61, 6.66, 8.72], [-1.16, 8.88, 8.28], [-2.16, 12.96, 8.73], [0.1, 8.13, 8.67], [-1.98, 10.16, 8.58], [-7.12, 6.54, 9.68], [0.22, 11.69, 9.61], [0.84, 8.68, 10.03], [-2.65, 9.62, 10.02], [-5.65, 5.74, 10.19], [-1.25, 12.52, 10.19], [-2.68, 7.87, 10.56], [0.85, 10.4, 10.55], [-4.22, 7.68, 11.47], [-1.67, 9.09, 11.45], [-2.64, 10.59, 11.47], [-3.05, 12.98, 11.51], [-0.03, 9.16, 11.45], [-1.98, 12.03, 11.51], [-4.93, 6.28, 11.5], [0.86, 10.4, 12.37], [-2.68, 7.86, 12.38], [-1.24, 12.52, 12.83], [-5.61, 5.76, 12.85], [-2.67, 9.59, 12.9], [0.87, 8.68, 12.91], [0.26, 11.69, 13.36], [-7.12, 6.57, 13.37], [-1.28, 11.5, 14.27], [-4.61, 5.25, 14.27], [-5.58, 6.77, 14.27], [-0.95, 9.15, 14.27], [-2.13, 13.01, 14.27], [0.14, 8.22, 14.27], [-2.02, 10.1, 14.27], [-7.12, 6.57, 15.17], [0.26, 11.69, 15.18], [0.87, 8.68, 15.63], [-2.67, 9.59, 15.64], [-5.61, 5.76, 15.69], [-1.24, 12.52, 15.7], [-2.68, 7.86, 16.16], [0.86, 10.4, 16.16], [-4.21, 7.66, 17.06], [-1.68, 9.08, 17.06], [-2.64, 10.6, 17.06], [-3.06, 12.99, 17.06], [-0.03, 9.17, 17.06], [-1.97, 12.06, 17.06], [-4.95, 6.27, 17.06], [0.86, 10.4, 17.96], [-2.68, 7.86, 17.97], [-1.24, 12.52, 18.42], [-5.61, 5.76, 18.44], [-2.67, 9.59, 18.49], [0.87, 8.68, 18.5], [0.26, 11.69, 18.95], [-7.12, 6.57, 18.96], [-1.28, 11.52, 19.86], [-4.61, 5.25, 19.88], [-5.57, 6.76, 19.87], [-0.94, 9.14, 19.81], [-2.13, 13.0, 19.88], [0.12, 8.19, 19.82], [-1.99, 10.12, 19.82], [-7.12, 6.57, 20.79], [0.25, 11.68, 20.77], [0.85, 8.64, 21.15], [-2.7, 9.58, 21.12], [-5.56, 5.77, 21.34], [-1.26, 12.53, 21.32], [-2.71, 7.87, 21.71], [0.85, 10.34, 21.66], [-4.27, 7.73, 22.54], [-1.68, 9.08, 22.44], [-2.63, 10.5, 22.58], [-3.33, 12.73, 23.09], [-0.04, 9.07, 22.6], [-2.04, 12.03, 22.69], [-4.87, 6.32, 22.8], [0.88, 10.14, 23.41], [-0.8, 12.34, 23.48], [-5.44, 5.69, 24.19], [0.59, 11.66, 23.96], [-7.32, 7.82, 7.18], [-7.61, 9.33, 7.43], [-3.74, 8.18, 7.81], [2.95, 6.34, 7.93], [2.9, 3.9, 8.73], [-3.82, 12.88, 8.84], [4.48, 6.66, 8.72], [-6.21, 8.88, 8.28], [2.05, 5.29, 8.73], [-4.94, 8.13, 8.67], [-7.02, 10.16, 8.58], [2.96, 6.54, 9.68], [-4.82, 11.69, 9.61], [-4.2, 8.68, 10.03], [-7.69, 9.62, 10.02], [-4.82, 13.41, 10.19], [2.96, 4.85, 10.19], [-7.72, 7.87, 10.56], [-4.2, 10.4, 10.55], [-0.01, 0.01, 11.47], [-6.71, 9.09, 11.45], [1.57, 2.93, 11.47], [1.16, 5.31, 11.51], [-5.07, 9.16, 11.45], [2.23, 4.37, 11.51], [-4.1, 13.95, 11.5], [-4.18, 10.4, 12.37], [-7.72, 7.86, 12.38], [2.97, 4.85, 12.83], [-4.78, 13.42, 12.85], [-7.72, 9.59, 12.9], [-4.17, 8.68, 12.91], [-4.79, 11.69, 13.36], [2.97, 6.57, 13.37], [-6.32, 11.5, 14.27], [-3.78, 12.92, 14.27], [4.5, 6.77, 14.27], [-5.99, 9.15, 14.27], [2.08, 5.34, 14.27], [-4.9, 8.22, 14.27], [-7.06, 10.1, 14.27], [2.97, 6.57, 15.17], [-4.79, 11.69, 15.18], [-4.17, 8.68, 15.63], [-7.72, 9.59, 15.64], [-4.78, 13.42, 15.69], [2.97, 4.85, 15.7], [-7.72, 7.86, 16.16], [-4.18, 10.4, 16.16], [-3.38, 15.33, 17.06], [-6.72, 9.08, 17.06], [1.57, 2.94, 17.06], [1.15, 5.32, 17.06], [-5.07, 9.17, 17.06], [2.24, 4.39, 17.06], [-4.12, 13.93, 17.06], [-4.18, 10.4, 17.96], [-7.72, 7.86, 17.97], [2.97, 4.85, 18.42], [-4.78, 13.42, 18.44], [-7.72, 9.59, 18.49], [-4.17, 8.68, 18.5], [-4.79, 11.69, 18.95], [2.97, 6.57, 18.96], [2.94, 3.84, 19.86], [-3.76, 12.93, 19.88], [4.51, 6.76, 19.87], [-5.99, 9.14, 19.82], [2.08, 5.32, 19.89], [-4.91, 8.2, 19.82], [-7.04, 10.12, 19.83], [2.96, 6.55, 20.79], [-4.76, 11.7, 20.76], [-4.17, 8.69, 21.13], [1.48, 1.94, 21.14], [-4.73, 13.45, 21.34], [2.99, 4.83, 21.31], [-7.75, 7.88, 21.74], [-4.16, 10.38, 21.65], [-0.05, 0.08, 22.55], [-6.73, 9.08, 22.43], [1.51, 2.84, 22.64], [1.14, 5.12, 23.07], [-5.08, 9.14, 22.56], [2.29, 4.28, 22.69], [-4.09, 14.03, 22.84], [-4.17, 10.18, 23.39], [-5.79, 12.11, 23.57], [-4.7, 13.23, 24.08], [-4.4, 11.55, 24.3], [2.77, 7.82, 7.18], [2.48, 9.33, 7.43], [-8.78, 8.18, 7.81], [-2.09, 6.34, 7.93], [-2.14, 3.9, 8.73], [0.39, 5.21, 8.84], [-0.57, 6.66, 8.72], [3.88, 8.88, 8.28], [-2.99, 5.29, 8.73], [5.15, 8.13, 8.67], [-2.81, 2.49, 8.58], [-2.08, 6.54, 9.68], [-0.61, 4.03, 9.61], [0.01, 1.01, 10.03], [2.39, 9.62, 10.02], [-0.61, 5.74, 10.19], [-2.08, 4.85, 10.19], [2.36, 7.87, 10.56], [0.02, 2.73, 10.55], [0.82, 7.68, 11.47], [3.37, 9.09, 11.45], [-3.47, 2.93, 11.47], [-3.88, 5.31, 11.51], [-0.86, 1.49, 11.45], [-2.81, 4.37, 11.51], [0.11, 6.28, 11.5], [0.03, 2.73, 12.37], [2.36, 7.86, 12.38], [-2.07, 4.85, 12.83], [-0.57, 5.76, 12.85], [2.37, 9.59, 12.9], [0.04, 1.02, 12.91], [-0.58, 4.02, 13.36], [-2.08, 6.57, 13.37], [-2.11, 3.83, 14.27], [0.43, 5.25, 14.27], [-0.54, 6.77, 14.27], [-1.78, 1.49, 14.27], [-2.96, 5.34, 14.27], [5.18, 8.22, 14.27], [-2.85, 2.44, 14.27], [-2.08, 6.57, 15.17], [-0.58, 4.02, 15.18], [0.04, 1.02, 15.63], [2.37, 9.59, 15.64], [-0.57, 5.76, 15.69], [-2.07, 4.85, 15.7], [2.36, 7.86, 16.16], [0.03, 2.73, 16.16], [0.83, 7.66, 17.06], [3.36, 9.08, 17.06], [-3.47, 2.94, 17.06], [-3.89, 5.32, 17.06], [-0.86, 1.51, 17.06], [-2.8, 4.39, 17.06], [0.09, 6.27, 17.06], [0.03, 2.73, 17.96], [2.36, 7.86, 17.97], [-2.07, 4.85, 18.42], [-0.57, 5.76, 18.44], [2.37, 9.59, 18.49], [0.04, 1.02, 18.5], [-0.58, 4.02, 18.95], [-2.08, 6.57, 18.96], [-2.13, 3.85, 19.86], [0.43, 5.25, 19.88], [-0.55, 6.75, 19.86], [-1.77, 1.49, 19.81], [-2.97, 5.32, 19.88], [5.17, 8.21, 19.82], [-2.84, 2.44, 19.83], [-2.1, 6.56, 20.78], [-0.6, 4.04, 20.76], [0.03, 1.03, 21.13], [2.3, 9.56, 21.12], [-0.57, 5.75, 21.31], [-2.12, 4.84, 21.33], [2.32, 7.82, 21.74], [0.01, 2.73, 21.66], [0.77, 7.64, 22.6], [3.37, 9.06, 22.35], [2.4, 10.47, 22.59], [-4.11, 5.02, 23.15], [-0.89, 1.48, 22.53], [-2.81, 4.29, 22.7], [0.11, 6.17, 22.75], [-0.07, 2.6, 23.41], [-1.65, 4.12, 23.71], [-0.27, 5.07, 23.89], [-0.59, 3.57, 24.8], [-1.36, 11.94, 48.82], [-3.3, 9.15, 47.04], [-4.62, 12.26, 47.02], [-1.35, 11.79, 45.27], [-4.61, 12.49, 43.61], [-3.28, 9.34, 41.9], [-1.32, 11.94, 41.9], [-4.61, 12.49, 40.19], [-1.34, 11.84, 38.54], [-3.29, 9.24, 36.83], [-4.63, 12.39, 36.83], [-1.34, 11.84, 35.12], [-4.61, 12.49, 33.46], [-3.28, 9.34, 31.75], [-1.32, 11.94, 31.75], [-4.61, 12.49, 30.04], [-0.97, 11.87, 28.2], [-3.37, 8.97, 27.29], [-4.34, 12.57, 26.16], [-1.59, 10.37, 25.19], [3.27, 8.11, 48.82], [1.33, 5.31, 47.04], [0.0, 8.42, 47.02], [3.28, 7.96, 45.27], [0.01, 8.66, 43.61], [1.34, 5.51, 41.9], [3.31, 8.11, 41.9], [0.01, 8.66, 40.19], [3.29, 8.01, 38.54], [1.34, 5.41, 36.83], [-0.0, 8.56, 36.83], [3.29, 8.01, 35.12], [0.01, 8.66, 33.46], [1.34, 5.51, 31.75], [3.31, 8.11, 31.75], [0.01, 8.66, 30.04], [3.18, 8.15, 28.36], [1.44, 5.55, 26.25], [0.05, 8.42, 27.04], [3.41, 8.17, 24.87], [-6.61, 10.02, 48.82], [-8.55, 7.23, 47.04], [-0.62, 2.67, 47.02], [-6.6, 9.88, 45.27], [-0.61, 2.91, 43.61], [-8.53, 7.42, 41.9], [-6.57, 10.02, 41.9], [-0.61, 2.91, 40.19], [-6.59, 9.93, 38.54], [-8.54, 7.33, 36.83], [-0.63, 2.81, 36.83], [-6.58, 9.93, 35.12], [-0.61, 2.91, 33.46], [-8.53, 7.42, 31.75], [-6.57, 10.02, 31.75], [-0.61, 2.91, 30.04], [-6.98, 9.69, 28.45], [-8.07, 7.14, 25.08], [-0.4, 2.85, 26.74], [-6.57, 9.82, 25.19], [-1.98, 6.19, 48.82], [-3.92, 3.4, 47.04], [-5.25, 6.51, 47.02], [-1.97, 6.04, 45.27], [-5.23, 6.74, 43.61], [-3.91, 3.59, 41.9], [-1.94, 6.19, 41.9], [-5.24, 6.74, 40.19], [-1.96, 6.09, 38.54], [-3.91, 3.49, 36.83], [-5.25, 6.64, 36.83], [-1.96, 6.09, 35.12], [-5.23, 6.74, 33.46], [-3.91, 3.59, 31.75], [-1.94, 6.19, 31.75], [-5.24, 6.74, 30.04], [-1.69, 5.84, 28.22], [-3.62, 3.44, 26.16], [-5.16, 6.46, 26.22], [-2.18, 7.03, 24.55]], "relaxed_positions_A": [[-2.28, 7.82, 7.18], [-2.57, 9.33, 7.43], [1.3, 8.18, 7.81], [-7.14, 6.34, 7.93], [-1.31, 11.56, 8.73], [-4.65, 5.21, 8.84], [-5.61, 6.66, 8.72], [-1.16, 8.88, 8.28], [-2.16, 12.96, 8.73], [0.1, 8.13, 8.67], [-1.98, 10.16, 8.58], [-7.12, 6.54, 9.68], [0.22, 11.69, 9.61], [0.84, 8.68, 10.03], [-2.65, 9.62, 10.02], [-5.65, 5.74, 10.19], [-1.25, 12.52, 10.19], [-2.68, 7.87, 10.56], [0.85, 10.4, 10.55], [-4.22, 7.68, 11.47], [-1.67, 9.09, 11.45], [-2.64, 10.59, 11.47], [-3.05, 12.98, 11.51], [-0.03, 9.16, 11.45], [-1.98, 12.03, 11.51], [-4.93, 6.28, 11.5], [0.86, 10.4, 12.37], [-2.68, 7.86, 12.38], [-1.24, 12.52, 12.83], [-5.61, 5.76, 12.85], [-2.67, 9.59, 12.9], [0.87, 8.68, 12.91], [0.26, 11.69, 13.36], [-7.12, 6.57, 13.37], [-1.28, 11.5, 14.27], [-4.61, 5.25, 14.27], [-5.58, 6.77, 14.27], [-0.95, 9.15, 14.27], [-2.13, 13.01, 14.27], [0.14, 8.22, 14.27], [-2.02, 10.1, 14.27], [-7.12, 6.57, 15.17], [0.26, 11.69, 15.18], [0.87, 8.68, 15.63], [-2.67, 9.59, 15.64], [-5.61, 5.76, 15.69], [-1.24, 12.52, 15.7], [-2.68, 7.86, 16.16], [0.86, 10.4, 16.16], [-4.21, 7.66, 17.06], [-1.68, 9.08, 17.06], [-2.64, 10.6, 17.06], [-3.06, 12.99, 17.06], [-0.03, 9.17, 17.06], [-1.97, 12.06, 17.06], [-4.95, 6.27, 17.06], [0.86, 10.4, 17.96], [-2.68, 7.86, 17.97], [-1.24, 12.52, 18.42], [-5.61, 5.76, 18.44], [-2.67, 9.59, 18.49], [0.87, 8.68, 18.5], [0.26, 11.69, 18.95], [-7.12, 6.57, 18.96], [-1.27, 11.51, 19.86], [-4.61, 5.25, 19.89], [-5.58, 6.76, 19.88], [-0.98, 9.14, 19.83], [-2.13, 13.01, 19.88], [0.1, 8.2, 19.82], [-2.0, 10.12, 19.82], [-7.11, 6.57, 20.79], [0.26, 11.68, 20.77], [0.86, 8.63, 21.14], [-2.7, 9.58, 21.14], [-5.57, 5.76, 21.36], [-1.24, 12.52, 21.31], [-2.74, 7.86, 21.68], [0.87, 10.33, 21.64], [-4.28, 7.74, 22.57], [-1.73, 9.06, 22.49], [-2.63, 10.49, 22.6], [-3.16, 12.82, 23.04], [-0.08, 9.05, 22.63], [-1.93, 12.0, 22.72], [-4.88, 6.31, 22.86], [0.78, 10.21, 23.39], [-0.61, 12.15, 23.45], [-5.27, 5.64, 24.36], [0.71, 11.66, 24.14], [-7.32, 7.82, 7.18], [-7.61, 9.33, 7.43], [-3.74, 8.18, 7.81], [2.95, 6.34, 7.93], [2.9, 3.9, 8.73], [-3.82, 12.88, 8.84], [4.48, 6.66, 8.72], [-6.21, 8.88, 8.28], [2.05, 5.29, 8.73], [-4.94, 8.13, 8.67], [-7.02, 10.16, 8.58], [2.96, 6.54, 9.68], [-4.82, 11.69, 9.61], [-4.2, 8.68, 10.03], [-7.69, 9.62, 10.02], [-4.82, 13.41, 10.19], [2.96, 4.85, 10.19], [-7.72, 7.87, 10.56], [-4.2, 10.4, 10.55], [-0.01, 0.01, 11.47], [-6.71, 9.09, 11.45], [1.57, 2.93, 11.47], [1.16, 5.31, 11.51], [-5.07, 9.16, 11.45], [2.23, 4.37, 11.51], [-4.1, 13.95, 11.5], [-4.18, 10.4, 12.37], [-7.72, 7.86, 12.38], [2.97, 4.85, 12.83], [-4.78, 13.42, 12.85], [-7.72, 9.59, 12.9], [-4.17, 8.68, 12.91], [-4.79, 11.69, 13.36], [2.97, 6.57, 13.37], [-6.32, 11.5, 14.27], [-3.78, 12.92, 14.27], [4.5, 6.77, 14.27], [-5.99, 9.15, 14.27], [2.08, 5.34, 14.27], [-4.9, 8.22, 14.27], [-7.06, 10.1, 14.27], [2.97, 6.57, 15.17], [-4.79, 11.69, 15.18], [-4.17, 8.68, 15.63], [-7.72, 9.59, 15.64], [-4.78, 13.42, 15.69], [2.97, 4.85, 15.7], [-7.72, 7.86, 16.16], [-4.18, 10.4, 16.16], [-3.38, 15.33, 17.06], [-6.72, 9.08, 17.06], [1.57, 2.94, 17.06], [1.15, 5.32, 17.06], [-5.07, 9.17, 17.06], [2.24, 4.39, 17.06], [-4.12, 13.93, 17.06], [-4.18, 10.4, 17.96], [-7.72, 7.86, 17.97], [2.97, 4.85, 18.42], [-4.78, 13.42, 18.44], [-7.72, 9.59, 18.49], [-4.17, 8.68, 18.5], [-4.79, 11.69, 18.95], [2.97, 6.57, 18.96], [2.94, 3.86, 19.87], [-3.77, 12.93, 19.89], [4.5, 6.77, 19.88], [-6.02, 9.15, 19.83], [2.08, 5.34, 19.89], [-4.94, 8.22, 19.81], [-7.05, 10.14, 19.84], [2.96, 6.55, 20.79], [-4.77, 11.71, 20.79], [-4.18, 8.69, 21.12], [1.49, 1.96, 21.16], [-4.75, 13.44, 21.35], [2.97, 4.85, 21.34], [-7.75, 7.89, 21.71], [-4.16, 10.38, 21.7], [-0.03, 0.09, 22.57], [-6.75, 9.1, 22.48], [1.5, 2.89, 22.65], [1.21, 5.2, 23.17], [-5.1, 9.14, 22.57], [2.32, 4.32, 22.73], [-4.0, 13.99, 22.81], [-4.13, 10.12, 23.46], [-5.83, 12.04, 23.8], [-4.6, 13.08, 24.06], [-4.57, 11.35, 24.54], [2.77, 7.82, 7.18], [2.48, 9.33, 7.43], [-8.78, 8.18, 7.81], [-2.09, 6.34, 7.93], [-2.14, 3.9, 8.73], [0.39, 5.21, 8.84], [-0.57, 6.66, 8.72], [3.88, 8.88, 8.28], [-2.99, 5.29, 8.73], [5.15, 8.13, 8.67], [-2.81, 2.49, 8.58], [-2.08, 6.54, 9.68], [-0.61, 4.03, 9.61], [0.01, 1.01, 10.03], [2.39, 9.62, 10.02], [-0.61, 5.74, 10.19], [-2.08, 4.85, 10.19], [2.36, 7.87, 10.56], [0.02, 2.73, 10.55], [0.82, 7.68, 11.47], [3.37, 9.09, 11.45], [-3.47, 2.93, 11.47], [-3.88, 5.31, 11.51], [-0.86, 1.49, 11.45], [-2.81, 4.37, 11.51], [0.11, 6.28, 11.5], [0.03, 2.73, 12.37], [2.36, 7.86, 12.38], [-2.07, 4.85, 12.83], [-0.57, 5.76, 12.85], [2.37, 9.59, 12.9], [0.04, 1.02, 12.91], [-0.58, 4.02, 13.36], [-2.08, 6.57, 13.37], [-2.11, 3.83, 14.27], [0.43, 5.25, 14.27], [-0.54, 6.77, 14.27], [-1.78, 1.49, 14.27], [-2.96, 5.34, 14.27], [5.18, 8.22, 14.27], [-2.85, 2.44, 14.27], [-2.08, 6.57, 15.17], [-0.58, 4.02, 15.18], [0.04, 1.02, 15.63], [2.37, 9.59, 15.64], [-0.57, 5.76, 15.69], [-2.07, 4.85, 15.7], [2.36, 7.86, 16.16], [0.03, 2.73, 16.16], [0.83, 7.66, 17.06], [3.36, 9.08, 17.06], [-3.47, 2.94, 17.06], [-3.89, 5.32, 17.06], [-0.86, 1.51, 17.06], [-2.8, 4.39, 17.06], [0.09, 6.27, 17.06], [0.03, 2.73, 17.96], [2.36, 7.86, 17.97], [-2.07, 4.85, 18.42], [-0.57, 5.76, 18.44], [2.37, 9.59, 18.49], [0.04, 1.02, 18.5], [-0.58, 4.02, 18.95], [-2.08, 6.57, 18.96], [-2.12, 3.85, 19.86], [0.42, 5.26, 19.89], [-0.56, 6.76, 19.86], [-1.81, 1.47, 19.83], [-2.97, 5.34, 19.87], [5.15, 8.22, 19.82], [-2.85, 2.45, 19.83], [-2.1, 6.56, 20.77], [-0.6, 4.05, 20.76], [0.03, 1.03, 21.13], [2.31, 9.54, 21.13], [-0.59, 5.76, 21.31], [-2.12, 4.85, 21.32], [2.32, 7.83, 21.72], [0.01, 2.74, 21.67], [0.78, 7.62, 22.6], [3.32, 9.07, 22.45], [2.38, 10.48, 22.62], [-4.08, 5.02, 23.18], [-0.91, 1.47, 22.54], [-2.8, 4.32, 22.69], [0.08, 6.15, 22.75], [-0.08, 2.6, 23.41], [-1.7, 4.11, 23.78], [-0.28, 5.08, 23.89], [-0.62, 3.58, 24.81], [-1.09, 11.76, 48.74], [-3.03, 8.97, 46.96], [-4.36, 12.07, 46.94], [-1.08, 11.61, 45.19], [-4.35, 12.31, 43.53], [-3.02, 9.16, 41.82], [-1.05, 11.76, 41.82], [-4.35, 12.31, 40.11], [-1.07, 11.66, 38.46], [-3.02, 9.06, 36.75], [-4.36, 12.21, 36.75], [-1.07, 11.66, 35.04], [-4.35, 12.31, 33.39], [-3.02, 9.16, 31.67], [-1.05, 11.76, 31.68], [-4.35, 12.31, 29.96], [-0.7, 11.78, 28.06], [-3.2, 9.04, 27.5], [-4.17, 12.38, 26.32], [-1.62, 10.31, 25.22], [3.53, 7.92, 48.74], [1.59, 5.13, 46.96], [0.27, 8.24, 46.94], [3.54, 7.78, 45.19], [0.28, 8.48, 43.53], [1.61, 5.32, 41.82], [3.58, 7.92, 41.82], [0.28, 8.47, 40.11], [3.56, 7.83, 38.46], [1.61, 5.23, 36.75], [0.26, 8.38, 36.75], [3.56, 7.83, 35.04], [0.28, 8.48, 33.39], [1.61, 5.32, 31.67], [3.58, 7.92, 31.68], [0.28, 8.47, 29.96], [3.5, 7.85, 28.29], [1.72, 5.31, 26.19], [0.3, 8.33, 26.93], [3.56, 8.1, 24.92], [-6.34, 9.84, 48.74], [-8.28, 7.05, 46.96], [-0.35, 2.49, 46.94], [-6.33, 9.69, 45.19], [-0.34, 2.73, 43.53], [-8.27, 7.24, 41.82], [-6.3, 9.84, 41.82], [-0.34, 2.72, 40.11], [-6.32, 9.74, 38.46], [-8.27, 7.14, 36.75], [-0.36, 2.63, 36.75], [-6.32, 9.74, 35.04], [-0.34, 2.73, 33.39], [-8.27, 7.24, 31.67], [-6.3, 9.84, 31.68], [-0.34, 2.72, 29.96], [-6.74, 9.43, 28.38], [-7.95, 6.85, 25.11], [-0.18, 2.68, 26.69], [-6.46, 9.53, 25.24], [-1.72, 6.01, 48.74], [-3.66, 3.22, 46.96], [-4.98, 6.32, 46.94], [-1.7, 5.86, 45.19], [-4.97, 6.56, 43.53], [-3.64, 3.41, 41.82], [-1.67, 6.01, 41.82], [-4.97, 6.56, 40.11], [-1.69, 5.91, 38.46], [-3.64, 3.31, 36.75], [-4.98, 6.46, 36.75], [-1.69, 5.91, 35.04], [-4.97, 6.56, 33.39], [-3.64, 3.41, 31.67], [-1.67, 6.01, 31.68], [-4.97, 6.56, 29.96], [-1.43, 5.69, 28.04], [-3.46, 3.32, 26.23], [-4.95, 6.56, 26.33], [-2.11, 7.02, 24.6]], "largest_force_eV_per_A": 0.085}, "notes_on_the_results": {"warnings": ["Alone, the slab of B₄C has states deep in its gap, as a face that isn't fully reconstructed does. Its bare levels, the dipole and the work may therefore be far from a real surface's, and so may the line-up where the crystals hardly bond.", "The joined cell has rearranged, moving an atom of K in K₃As by 1.6 Å, and another search could end elsewhere."]}, "run_times": ["structure search with the learned potential PET-MAD and D3 (350 atoms): 1,400 s on 16 vCPUs (Intel Xeon).", "r²SCAN+rVV10 potentials and edges of a bulk crystal in our DFT code, 2 runs (8 to 15 atoms): 5 s each on 16 vCPUs (AMD EPYC).", "HSE06 band edges of a bulk crystal in our DFT code, 2 runs (8 to 15 atoms): 6 to 9 s each on 16 vCPUs (AMD EPYC).", "r²SCAN+rVV10 relaxation of a slab in our DFT code, 3 runs (80 to 350 atoms): 108 to 3,195 s each on 16 vCPUs (AMD EPYC, Intel Xeon).", "r²SCAN+rVV10 single point of a slab in our DFT code, 3 runs (80 to 350 atoms): 46 to 400 s each on 16 vCPUs (Intel Xeon)."]}